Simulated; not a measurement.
{"formula": "Ba3AgSbO6", "space_group": "R-3c", "property": "band gap", "method": {"name": "HSE06, without phonons or spin–orbit coupling, but for the values that name the coupling", "program": "dft", "known_error": "In our tests on 80 compounds of Cu or Ag, HSE06 missed the measured gap by 0.35 eV on average, and was usually too narrow."}, "notes": ["The change that spin–orbit coupling makes to the gap is from HSE06 made self-consistent with it.", "Coordinates of k are in the reciprocal axes of the conventional cell."], "structure": {"cell": {"a": 10.209, "c": 12.312}, "sites": [["Ag", "6a", 0, 0, 0.25], ["Ba", "18e", 0.3474, 0, 0.25], ["Sb", "6b", 0, 0, 0], ["O", "36f", 0.0161, 0.1686, 0.4051]], "relaxed_in": "r²SCAN", "starting_structure": "a guess, made by putting other elements into another crystal's structure, and relaxing or resizing it with learned potentials"}, "values": {"band_gap_eV": 3.56, "gap_type": "indirect", "valence_top_at": "zone-boundary point k = (0.5, 0.5, 0)", "conduction_bottom_at": "Γ", "least_direct_gap_eV": 3.94, "least_direct_gap_at": "Γ", "band_gap_with_spin_orbit_eV": 3.55, "least_direct_gap_with_spin_orbit_eV": 3.89}, "ground_state": {"method": "r²SCAN", "program": "dft", "energy_above_hull_meV_per_atom": 0, "band_gap_eV": 2.56, "band_gap_with_spin_orbit_eV": 2.54, "magnetic_order": "none"}, "run_times": {"this_property": ["HSE06 single point (22 atoms, 32 k-points): 25 s on 16 vCPUs (AMD EPYC).", "HSE06 single point with band energies (22 atoms, 3×3×3 k-mesh, bands at 1 k-point): 36 s on 16 vCPUs (AMD EPYC).", "HSE06+SOC single point with band energies (22 atoms, 3×3×3 k-mesh, bands at 1 k-point): 5.6 min on 16 vCPUs (AMD EPYC).", "Together these used 1.8 vCPU-hours."]}}